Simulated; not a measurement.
{"formula": "Ta4Cu2N", "space_group": "Fd-3m", "property": "orbital make-up of the electronic states", "method": {"name": "r²SCAN, with Löwdin's projections of the states", "program": "our DFT code", "known_error": "In our tests on 61 crystals, our DFT code and VASP agreed within 0.05 eV on a centre and 1 point on a share nine times in ten, but another choice of orbitals often changes a share by 10 to 60% of itself, and typically moves a centre by 0.1 eV, or by 0.3 for an early metal's d and 0.7 for a metal's p."}, "notes": ["Our DFT code projects the states on free atoms' orbitals, made orthogonal by Löwdin's method, and our own script averages over energy, so counts and shares are approximate.", "A shell's centre is the mean energy of the middle 80% of its filled states, over all its element's atoms, and its marks are the means around their 10% and 90% points. Its count includes its share of the bonds, so a formally empty shell has one too.", "What a shell has below the lowest energy that is counted, as in the 2s bands of N, O and F, is left out, so its count can be short.", "Energies are from the Fermi level, and states are counted down to −12 eV. A shell may have gaps between its marks, so its centre is a mean and needn't be a level. Weight in a distant band can pull a mark far out, and the centre too.", "Densities of states are of both spins, and are converged to about 5%, except beside narrow peaks and in dips. Those at the Fermi level are averaged over about 0.1 eV, so beside a steep edge they take in its tail.", "The rest of the states lies in shells that aren't named, such as most elements' outer s, or in no orbital, as between the atoms. Most metals' empty p shells aren't projected on, so their neighbours' counts and shares take in part of that weight.", "These states are calculated without spin–orbit coupling, which would split Ta 5d."], "structure": {"origin_choice": 2, "cell": {"a": 11.612}, "sites": [["Ta", "16c", 0, 0, 0], ["Ta", "48f", 0.4376, 0.125, 0.125], ["Cu", "32e", 0.2093, 0.2093, 0.2093], ["N", "16d", 0.5, 0.5, 0.5]], "relaxed_in": "r²SCAN", "starting_structure": "a guess, made by putting other elements into another crystal's structure, and relaxing or resizing it with learned potentials"}, "values": {"filled_shells": {"Ta 5d": {"electrons_per_atom": 4.0, "centre_eV": -2.71, "lower_mark_eV": -6.2, "upper_mark_eV": -0.6}, "Cu 3d": {"electrons_per_atom": 9.6, "centre_eV": -4.1, "lower_mark_eV": -5.0, "upper_mark_eV": -2.7}, "N 2p": {"electrons_per_atom": 4.1, "centre_eV": -6.43, "lower_mark_eV": -7.9, "upper_mark_eV": -4.0}}, "states_at_the_fermi_level_per_eV_per_atom": 0.48, "mean_states_per_eV_per_atom_in_ranges_from_the_fermi_level": {"−1.5 to 0 eV": 0.66, "−0.3 to 0 eV": 0.43, "0 to 0.3 eV": 0.42, "0 to 1.5 eV": 0.45}, "shares_at_the_fermi_level_percent": {"Ta 5d": 74, "Cu 3d": 7, "N 2p": 3, "the rest": 16}, "states_at_the_fermi_level_per_eV_per_atom_of_its_element": {"Ta 5d": 0.62, "Cu 3d": 0.12, "N 2p": 0.087}}, "ground_state": {"method": "r²SCAN", "program": "our DFT code", "energy_above_hull_meV_per_atom": 0, "magnetic_order": "none"}, "notes_on_the_results": {"notes": ["Within 1.5 eV of the Fermi level the density of states, per eV and atom and averaged over about 0.1 eV, is highest (1.11) at −0.80 eV. It stays above half of that from −1.43 to −0.63 eV. Within 1.5 eV of the Fermi level it is lowest (0.27) at −0.40 eV."]}, "run_times": {"this_property": ["Our DFT code, r²SCAN single point with density of states (28 atoms, 6×6×6 k-mesh, 10×10×10 k-mesh for the density of states): 55 s on 16 vCPUs (Intel Xeon)."]}}